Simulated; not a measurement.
{"formula": "CmHCl2", "space_group": "R3m", "property": "magnetic ordering temperature, exchange couplings and magnons", "method": {"name": "r²SCAN+rVV10 fit to collinear orders' energies, with a classical Monte Carlo", "program": "The DFT code and UppASD 6.0.2", "known_error": "Our tests had too few crystals with such spins to give its error."}, "notes": ["These values belong to the calculated collinear order, which may well not be the real one, and another order would have others.", "The couplings are from the energies of collinear orders, with the relaxed crystal held. 14 runs were made, in cells of up to 16 atoms. The k-meshes have 30 to 100 points.", "The Curie–Weiss temperature is much rougher than an ordering temperature, and can have the wrong sign where couplings compete.", "With the same couplings, quantum spins S would have mean-field and Curie–Weiss temperatures (S + 1)/S times as large as these classical ones.", "The remaining notes are on the crystal's structure and ground state.", "Nearly all the compounds of Cm from which the hull is built are copies of like elements' compounds, so a missing competing phase is likelier than usual.", "The gap of a halide in r²SCAN+rVV10 is typically 25 to 35% too narrow, by our tests.", "With spin–orbit coupling a gap in r²SCAN+rVV10 is usually too narrow, so it needn't be nearer the real one than the gap without.", "r²SCAN+rVV10 can choose the wrong magnetic order, or give one to a crystal that really has none."], "caution": "Some of these results are doubtful; see the notes after them.", "structure": {"cell": {"a": 3.836, "c": 19.445}, "sites": [["Cm", "3a", 0, 0, 0], ["H", "3a", 0, 0, 0.3334], ["Cl", "3a", 0, 0, 0.5752], ["Cl", "3a", 0, 0, 0.7581]], "relaxed_in": "r²SCAN+rVV10", "starting_structure": "a guess, made by putting other elements into another crystal's structure, with its cell estimated from like compounds, by learned potentials and a fit to DFT's volumes"}, "values": {"neel_temperature_K": null}, "ground_state": {"method": "r²SCAN+rVV10", "program": "dft", "energy_above_hull_meV_per_atom": 0, "magnetic_order": "antiferromagnetic"}, "notes_on_the_results": {"notes": ["Because of the f moments of Cm, none of the figures below is given as a value.", "They are fitted to E = −Σ J e·e over pairs of unit vectors, so a positive J favours parallel spins. There are 4 couplings, out to 7.7 Å, which take in those of longer bonds. The fit misses the energies by 0.00 meV per spin, where those energies span 9.2 meV per spin. The spins are Cm 7.0 μB, by the orders' net moments. Spin–orbit coupling is left out, and the functional describes the f moments of Cm badly, so what follows may be far from the truth.", "The chief couplings in meV, each with the first atom's number of such neighbours and how their spins lie: Cm–Cm −2.28 (6 at 3.84 Å, 67% opposed), −0.02 (6 at 6.64 Å, 67% opposed), +0.01 (6 at 6.85 Å, 33% opposed), 0.00 (6 at 7.67 Å, parallel).", "All of one atom's couplings add up to: Cm +4.62 meV. In such a sum each counts as positive where it favours this order. In the model, parallel spins lie 9.2 meV per spin above this order, with the structure held.", "Cooled in UppASD, the model ends in a spiral or canted state, 1.0 meV per spin below this order. That gain is 31.2% of the cooled state's energy. In that state the Cm–Cm pairs at 3.84 Å that are parallel in this order have a mean cosine of −0.50, and the Cm–Cm pairs at 3.84 Å that are opposed in this order have a mean cosine of −0.50.", "In a classical Monte Carlo (UppASD) the cooled state orders at 7.8 K, against 26 K in mean field. That state isn't the collinear order that was calculated. In one direction its order has next to no stiffness, since its layers or chains are hardly coupled or since couplings cancel, and a lone layer or chain of such spins never quite orders. So the Monte Carlo's figure is only an estimate: the temperature at which the order spreads across the finite sample that was simulated, or across one of its layers. Whether and where the real crystal orders would depend on its anisotropy and on quantum fluctuations, which are left out. The Curie–Weiss temperature is −53 K for these classical spins."]}, "run_times": {"this_property": ["r²SCAN+rVV10 single point, 8 runs (spin-polarised): from 34 s (8 atoms, 100 k-points) to 2.8 min (16 atoms, 30 k-points) on 4 vCPUs (Intel Xeon), summing to 9.5 min.", "r²SCAN+rVV10 single point, 6 runs (16 atoms, 36 k-points, spin-polarised): 15 to 50 s each on 16 vCPUs (Intel Xeon), summing to 3.5 min.", "UppASD, classical Heisenberg Monte Carlo temperature scan with the model's ground state (2 spins and 24 couplings per cell, supercells of some thousands of spins): 1.9 min on 16 vCPUs (AMD EPYC).", "Together these used 2.1 vCPU-hours."]}}